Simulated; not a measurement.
{"property": "local vibrational modes of a defect", "host": "bixbyite Y₂O₃", "formula": "Y2O3", "defect": "N on a site of O paired with Si on a site of Y", "symbol": "N_O–Si_Y", "charge": "0", "space_group_of_the_host": "Ia-3", "series": ["Local modes of N on a site of O paired with another defect, in bixbyite Y₂O₃", "Local modes of N_O–Si_Y in bixbyite Y₂O₃, by charge", "Local modes of N_O–Si_Y(0) across hosts"], "method": "Every value is calculated by DFT, and not measured, in the plane-wave PAW program VASP 6.6.1, and is in the meta-GGA r²SCAN unless it's under another method's name. The cell has 80 sites, on the lattice of r²SCAN in our DFT code, with one mean-value k-point, a cutoff of 500 eV and the PAW files N_GW_new, O_GW_new, Si and Y_sv. Each run began with a rough one in PBEsol. The form and spin that it starts from were the lowest at this charge in HSE06, in a search of many sites, shapes and spins in our DFT code, on an earlier build, in which this charge is stable for some Fermi levels. That leaves out states whose carrier spreads into the host's bands. Such a search misses a lower form in about 4% of cases. r²SCAN relaxed that start, and moved each light atom (N#2 and Si#1) by ±0.02 Å along three axes. The other force constants began as the perfect supercell's in r²SCAN, with guessed springs for new bonds. Those that a local mode needs were then calculated, by further moves along it, until at least 95% of it lay along calculated moves. That analysis is by our own code. To compare methods, the screened hybrid HSE06 and the GGAs PBEsol and RPBE were each set to relax the defect in that cell, and to move it there along the highest of those modes, up to three (only the highest of a degenerate set), allowing for a small change in their shape. All keep that one lattice. Each method's own would change its values. There is no dispersion term, spin–orbit coupling, temperature or zero-point expansion of the lattice.", "lab_check": "For modes of heavier atoms, r²SCAN passed a check against 45 measured lines in semiconductors, with none in an oxide. It found no mode for one. Its harmonic values of the rest were 2.0% off on average and 9% at worst, and its changes between defects in one host were 8% off, with the right sign in 269 of the 270 that were over 3%. HSE06 was about 2% off, and PBEsol and RPBE 3 to 4% too low. Over both H and heavier atoms, 45 isotope shifts were 4.6% off. Most of the measured lines were read in abstracts, reviews and tables, and no mode in a gap of the host's bands was among them.", "known_error": "In 95 defects in oxides, nitrides and other crystals with wide gaps, a cell of about twice this size changed local modes by 0.5% on average and 2.6% at most, but for one that relaxed otherwise. A 2×2×2 k-mesh changed those of about 120 defects by 0.2% on average and 3% at most. Harder PAW files at 950 eV changed 115 defects' modes by 0.5% on average and 7% at most. Moving every atom changed three defects' by at most 0.2%. A mode near a band's edge can count as local in one cell and not in another, and one can be missed if it's weakly localised, above all in a gap, or if it lies mostly on a displaced neighbour. Under 1,000 cm⁻¹ HSE06's values, which come from its forces, are now and then rough. ", "definitions": "A local mode here lies outside the perfect crystal's phonon bands (over 1% above their top, or in a gap and 2.5% clear of them), and has at least 30% of its kinetic energy on the light atoms and their neighbours. The defect's other atoms may have modes of their own, which are given apart, and only where they were calculated and lie over 2% above the bands. The point group is that of the atoms within about 3 Å of the defect, to 0.05 Å. Modes that it makes degenerate are given as one, at their mean, since the cell's shape and its k-points can split them, and can lower the point group too. Wavenumbers are harmonic unless they're called anharmonic, and are for each element's commonest isotope. Whether a mode shows in infrared absorption or Raman scattering isn't calculated. A light atom's force constants and own wavenumbers are with every other atom held, along its three principal axes, and aren't lines of a spectrum. Its quartiles are those of the wavenumbers among which its kinetic energy along that axis is shared once all atoms move. Inside the host's bands these are rough, since they rest mostly on the perfect crystal's force constants, and are no sharp lines. A small v is a vacancy.", "structure_in_r²SCAN": {"shape": "One Si lies 0.33 Å from a 6-fold site of Y, with 3 O at 1.72 to 1.73 Å and 1 N at 1.74 Å. One N lies 0.60 Å from a 4-fold site of O, with 1 Si at 1.74 Å, 3 Y at 2.43 to 2.48 Å and 5 O at 2.81 to 3.11 Å. Those two atoms are 1.74 Å apart.", "point_group": "C1", "atoms_Å": {"Si#1": "0.000 0.000 0.000", "N#2": "-0.836 1.040 1.115", "O#3": "1.088 -0.992 0.891", "O#4": "1.076 0.853 -1.043", "O#5": "-0.837 -1.035 -1.101", "Y#6": "0.029 2.848 2.497", "Y#7": "-2.580 2.535 0.210", "Y#8": "-2.555 -0.095 2.502", "O#9": "-1.840 1.755 -1.649", "O#10": "-1.829 -1.880 1.509"}, "largest_force_left_eV/Å": 0.006}, "electrons_in_r²SCAN": {"net_spin_μB": 0, "least_gap_within_one_spin_at_the_k_point_eV": 3.53, "energies_of_other_net_spins_above_it_unrelaxed_eV": {"2 μB": 3.73}}, "top_of_the_host's_phonon_bands_in_r²SCAN": "619 cm⁻¹, from the force constants of a perfect cell of 160 sites. Those lack the long-range field of the longest longitudinal optical waves, which may lie higher, or in a gap. Without that field a gap among the optical bands can also close, and a mode in it then isn't listed.", "local_modes": [{"r²SCAN_wavenumber_cm⁻¹": 795, "degeneracy": 1, "lies": "28% above the host's phonon bands", "motion": "It mainly stretches Si#1–N#2.", "shares_of_its_kinetic_energy": {"N#2": 0.63, "Si#1": 0.31}, "moves_for_a_longest_of_1": {"Si#1": "0.23 -0.28 -0.34", "N#2": "-0.50 0.61 0.61", "O#3": "0.03 -0.03 0.06", "O#5": "-0.01 0.04 0.04", "O#9": "-0.04 0.05 0.07", "O#10": "-0.02 0.04 0.06"}, "changes_of_bonds_with_those_moves": {"Si#1–N#2": 1.5, "N#2–Y#6": -0.62, "N#2–Y#7": -0.5, "N#2–Y#8": -0.4, "N#2–O#3": 0.88, "N#2–O#4": 0.81, "N#2–O#9": 0.21, "N#2–O#5": 0.8, "Si#1–O#4": -0.2, "Si#1–O#5": -0.32}, "direction_of_N#2's_move": "5° from a ⟨111⟩ direction", "isotopes_in_r²SCAN": [{"change": "¹⁵N in place of ¹⁴N at N#2", "wavenumber_cm⁻¹": 779, "shift_cm⁻¹": -16.3}, {"change": "³⁰Si in place of ²⁸Si at Si#1", "wavenumber_cm⁻¹": 787, "shift_cm⁻¹": -7.9}], "by_method_cm⁻¹": {"r²SCAN": 795, "HSE06": 797, "PBEsol": 771, "RPBE": 781}, "methods'_range_as_%_of_their_mean": 3.3}, {"r²SCAN_wavenumber_cm⁻¹": 714, "degeneracy": 1, "lies": "15% above the host's phonon bands", "motion": "It mainly stretches O#3–Si#1.", "shares_of_its_kinetic_energy": {"O#3": 0.47, "O#4": 0.23, "Si#1": 0.18, "N#2": 0.02}, "moves_for_a_longest_of_1": {"Si#1": "-0.45 0.13 -0.05", "N#2": "-0.08 0.16 0.16", "O#3": "0.63 -0.61 0.48", "O#4": "0.45 0.35 -0.41", "O#5": "-0.06 -0.13 -0.11", "O#9": "0.02 0.03 -0.08", "O#10": "0.05 -0.06 0.07"}, "changes_of_bonds_with_those_moves": {"N#2–Y#6": -0.2, "N#2–Y#7": -0.11, "N#2–O#3": 1.02, "N#2–O#4": 0.76, "N#2–O#9": 0.16, "N#2–O#5": 0.39, "Si#1–O#3": 1.38, "Si#1–O#4": 0.88}, "isotopes_in_r²SCAN": [{"change": "¹⁵N in place of ¹⁴N at N#2", "wavenumber_cm⁻¹": 713, "shift_cm⁻¹": -0.6}, {"change": "³⁰Si in place of ²⁸Si at Si#1", "wavenumber_cm⁻¹": 710, "shift_cm⁻¹": -4.0}, {"change": "¹⁸O in place of ¹⁶O at O#3", "wavenumber_cm⁻¹": 690, "shift_cm⁻¹": -23.4}], "by_method_cm⁻¹": {"r²SCAN": 714, "HSE06": 715, "PBEsol": 678, "RPBE": 693}, "methods'_range_as_%_of_their_mean": 5.2}, {"r²SCAN_wavenumber_cm⁻¹": 702, "degeneracy": 1, "lies": "13% above the host's phonon bands", "shares_of_its_kinetic_energy": {"O#4": 0.33, "Si#1": 0.31, "O#3": 0.1, "O#5": 0.04, "N#2": 0.02, "O#10": 0.02}, "moves_for_a_longest_of_1": {"Si#1": "0.04 -0.45 0.58", "N#2": "-0.13 0.25 0.05", "O#3": "-0.29 0.34 -0.30", "O#4": "0.55 0.54 -0.63", "O#5": "-0.20 -0.13 -0.25", "O#9": "0.11 -0.03 -0.15", "O#10": "-0.18 -0.06 -0.18"}, "changes_of_bonds_with_those_moves": {"Si#1–N#2": 0.16, "N#2–Y#6": -0.18, "N#2–Y#7": -0.23, "N#2–O#3": -0.15, "N#2–O#4": 0.94, "N#2–O#5": 0.48, "Si#1–O#3": -1.12, "Si#1–O#4": 1.54, "Si#1–O#5": 0.45}, "direction_of_Si#1's_move": "8° from a ⟨110⟩ direction", "isotopes_in_r²SCAN": [{"change": "¹⁵N in place of ¹⁴N at N#2", "wavenumber_cm⁻¹": 701, "shift_cm⁻¹": -0.6}, {"change": "³⁰Si in place of ²⁸Si at Si#1", "wavenumber_cm⁻¹": 695, "shift_cm⁻¹": -7.2}, {"change": "¹⁸O in place of ¹⁶O at O#4", "wavenumber_cm⁻¹": 685, "shift_cm⁻¹": -16.4}], "by_method_cm⁻¹": {"r²SCAN": 702, "HSE06": 703, "PBEsol": 669, "RPBE": 682}, "methods'_range_as_%_of_their_mean": 5.0}, {"r²SCAN_wavenumber_cm⁻¹": 680, "degeneracy": 1, "lies": "10% above the host's phonon bands", "motion": "It mainly stretches O#5–Si#1.", "shares_of_its_kinetic_energy": {"O#5": 0.33, "Si#1": 0.27, "O#10": 0.09, "N#2": 0.04, "O#3": 0.04, "O#9": 0.02}, "moves_for_a_longest_of_1": {"Si#1": "0.45 0.49 0.18", "N#2": "-0.31 0.13 0.14", "O#3": "0.13 -0.29 0.09", "O#4": "-0.16 -0.13 0.04", "O#5": "-0.58 -0.62 -0.53", "O#9": "-0.10 -0.19 -0.17", "O#10": "-0.21 -0.21 -0.43"}, "changes_of_bonds_with_those_moves": {"Si#1–N#2": 0.12, "N#2–Y#7": -0.26, "N#2–Y#8": -0.24, "N#2–O#3": 0.61, "N#2–O#4": 0.19, "N#2–O#9": 0.14, "N#2–O#5": 1.0, "Si#1–O#3": 0.2, "Si#1–O#4": -0.6, "Si#1–O#5": 1.61}, "direction_of_Si#1's_move": "15° from a ⟨110⟩ direction", "isotopes_in_r²SCAN": [{"change": "¹⁵N in place of ¹⁴N at N#2", "wavenumber_cm⁻¹": 679, "shift_cm⁻¹": -1.0}, {"change": "³⁰Si in place of ²⁸Si at Si#1", "wavenumber_cm⁻¹": 673, "shift_cm⁻¹": -6.1}, {"change": "¹⁸O in place of ¹⁶O at O#5", "wavenumber_cm⁻¹": 667, "shift_cm⁻¹": -12.1}]}], "light_atoms_in_r²SCAN": [{"atom": "N#2", "neighbours_Å": {"Si#1": 1.739, "Y#6": 2.435, "Y#7": 2.468, "Y#8": 2.483, "O#3": 2.808, "O#4": 2.889, "O#9": 3.026, "O#5": 3.036}, "principal_axes": [{"axis": "-0.50 0.63 0.60", "force_constant_eV/Å²": 24.6, "own_wavenumber_cm⁻¹": 692, "quartiles_cm⁻¹": [530, 800, 800]}, {"axis": "0.60 -0.25 0.76", "force_constant_eV/Å²": 8.32, "own_wavenumber_cm⁻¹": 402, "quartiles_cm⁻¹": [290, 350, 490]}, {"axis": "0.62 0.74 -0.26", "force_constant_eV/Å²": 7.99, "own_wavenumber_cm⁻¹": 394, "quartiles_cm⁻¹": [270, 360, 480]}]}, {"atom": "Si#1", "neighbours_Å": {"O#3": 1.721, "O#4": 1.724, "O#5": 1.728, "N#2": 1.739}, "principal_axes": [{"axis": "-0.41 0.55 0.73", "force_constant_eV/Å²": 33.4, "own_wavenumber_cm⁻¹": 570, "quartiles_cm⁻¹": [260, 520, 800]}, {"axis": "0.72 -0.29 0.63", "force_constant_eV/Å²": 27.7, "own_wavenumber_cm⁻¹": 519, "quartiles_cm⁻¹": [270, 490, 700]}, {"axis": "-0.55 -0.78 0.28", "force_constant_eV/Å²": 26.7, "own_wavenumber_cm⁻¹": 510, "quartiles_cm⁻¹": [270, 480, 680]}]}], "bonds_by_method_Å": {"N#2–Si#1": {"r²SCAN": 1.739, "HSE06": 1.741, "PBEsol": 1.752, "RPBE": 1.749}, "mean from Si#1 to O#3, O#4 and O#5": {"r²SCAN": 1.724, "HSE06": 1.722, "PBEsol": 1.739, "RPBE": 1.738}}, "host_crystal": {"primitive_cell_Å": ["5.3045 5.3045 5.3045", "5.3045 -5.3045 -5.3045", "-5.3045 5.3045 -5.3045"], "supercell_matrices": {"80 sites": [[1, 0, 1], [0, 1, 1], [-1, -1, 0]]}}, "run_times": ["r²SCAN relaxation, force constants and local modes, in VASP, in the small cell (80 atoms): 4,239 s on 16 vCPUs (AMD EPYC).", "HSE06 relaxation and displacements, in VASP, in the small cell (80 atoms): 4,376 s on 32 vCPUs (AMD EPYC).", "PBEsol relaxation and displacements, in VASP, in the small cell (80 atoms): 875 s on 16 vCPUs (AMD EPYC).", "RPBE relaxation and displacements, in VASP, in the small cell (80 atoms): 780 s on 16 vCPUs (AMD EPYC).", "r²SCAN single point at another spin, in VASP, in the small cell (80 atoms): 425 s on 16 vCPUs (Intel Xeon)."]}